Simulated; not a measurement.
{"material": "P4/mmm Sr₂Nb₅O₉(001) on F-43m ZnS(110)", "family": "metals on semiconductors and insulators", "design": {"substrate": "ZnS", "film": "Sr2Nb5O9", "fit": 1}, "method": "One abrupt interface between two stoichiometric slabs in vacuum, at 0 K, with the film strained to the substrate. Indices are on the axes of each space group's standard setting. Each crystal was relaxed beforehand in r²SCAN+rVV10 in VASP. The learned potential PET-MAD ranked its faces and endings, and with D3 chose the arrangement, and but for magnetic metals and some other magnets set the film's thinning and inner displacements and each slab's far face, which DFT holds as they are. r²SCAN+rVV10 in our DFT code (PAW, 480 eV, dipole correction) relaxed up to 6 Å on each side of the interface, and the same atoms of each slab alone, for up to three pairs of endings. The values are those of the pair with the highest work of separation less the cost of its two cuts, which is the potential's less what the bare slabs gain in DFT. Band edges are those of the unstrained bulk crystals in HSE06, plus any spin–orbit shift from r²SCAN in VASP, lined up by the atoms' potentials in each slab's middle, and followed to the interface along any field there.", "check_against_measurements": {"summary": "The barriers were compared with published measurements on 249 pairs, whatever face was measured and with a pair's two barriers related by its measured gap, and were 0.45 eV off for electrons and 0.53 for holes (root mean square), with the largest misses on wide gaps. Their differences between two substrates under one metal beat predicting none, though for electrons only narrowly without the gaps of over 5 eV, but those between two metals on one substrate didn't: they were 0.44 eV off against 0.38, though 70% of those measured at 0.2 eV or more had the right sign. The works were compared with those of 62 pairs, mostly from liquid drops on ceramics or glass and then raised by 28% (the median by which the solid metals' calculated surface energies exceed their liquids' measured surface tensions), and were 0.76 J/m² too high on average, most of all on nitrides, SiC and diamond, and their differences were worse than predicting none (1.04 against 0.54 J/m²). The dipole is unchecked. Where two metals' barriers were calculated to differ by 0.65 eV or more, the measured difference was typically a third of that, so a ranking of metals is the calculation's, and may not hold in real contacts. The 25 electron barriers that were calculated at 0.6 eV or less, with 1.5 eV or more for holes, were 0.5 eV too low on average. About a fifth of the library was added after this comparison: most of its magnets, ordered alloys and semimetals, every crystal of over 24 atoms, and those with Pr, Nd or a noble gas. Eleven electron barriers with those metals, seven of them Cr's, were then 0.77 eV off, or 0.43 without Cr on BN, which was 2.2 eV too low. Three more were stopped unfinished.", "properties": {"electron barrier": {"bar": "missed, with an error in a change of substrate of 0.63 eV, against a bar of 0.40 and 1.31 for predicting no change", "least_change_taken_as_resolved": "0.65 eV"}, "hole barrier": {"bar": "missed, with an error in a change of substrate of 0.80 eV, against a bar of 0.40 and 1.71 for predicting no change", "least_change_taken_as_resolved": "0.8 eV"}}, "failed": {"a barrier's change between two metals on one substrate": "an error of 0.44 eV, against a bar of 0.40 and 0.38 for predicting no change", "work of separation": "an error in a change of 1.04 J/m², against a bar of 0.45 and 0.54 for predicting no change"}}, "known_limit": "Against measurements of liquid metals on crystals with a gap, this method's works of separation did worse than predicting no change. They are those of ideal, clean faces, and can be many times the measured ones, above all on diamond, SiC and nitrides. Our DFT code often warns that a k-mesh, which is shifted off Γ, lacks the crystal's symmetry. For 107 bulk crystals with that warning, the HSE06 gaps were within 0.1 eV of VASP's. Its effect on the slabs is untested.", "warnings": ["Nothing tests how far the two crystals would react in time, or whether this interface could be grown. Other faces, endings or oxygen contents can give very different values."], "caution": "Some of these results are doubtful; see the notes after them.", "substrate": {"formula": "ZnS", "space_group": "F-43m", "lattice_lengths_A": [5.37, 5.37, 5.37], "face": "(110)", "cells_in_the_ending": 1, "outer_planes_before_relaxing": "ZnS, ZnS at 1.9 Å", "on_the_relaxed_bare_face": "each element's outermost atom lies at a depth of 0.0 Å for S and 0.6 Å for Zn", "hse06_gap_eV": 3.4, "r2scan_rvv10_gap_without_spin_orbit_coupling_eV": 2.7, "spin_orbit_coupling_included": true, "bare_ionisation_energy_eV": 6.79, "bare_electron_affinity_eV": 3.39}, "film": {"formula": "Sr2Nb5O9", "space_group": "P4/mmm", "lattice_lengths_A": [4.14, 4.14, 12.001], "face": "(001)", "cells_in_the_ending": 1, "outer_planes_before_relaxing": "SrO, NbO₂ at 2.0 Å", "on_the_relaxed_bare_face": "each element's outermost atom lies at a depth of 0.0 Å for O, 0.3 Å for Sr and 1.9 Å for Nb", "note": "The lattice lengths are the unstrained crystal's, and the bare levels the strained film's.", "bare_work_function_eV": 1.64}, "fit": "6 cells of Sr₂Nb₅O₉(001) on 5 of ZnS(110), with [120] along [1-11], in 102.0 Å² and 196 atoms; the film is strained by +2.5% and −3.3% in the plane and +0.4% along its normal", "values": {"electron_barrier_eV": 0.03, "hole_barrier_eV": 3.37, "work_of_separation_J_per_m2": 0.62, "shortest_distance_across_A": 1.96, "interface_dipole_eV": -1.79}, "standard_errors": {"electron_barrier_eV": 0.2, "hole_barrier_eV": 0.2, "interface_dipole_eV": 0.2}, "definitions": {"electron_barrier_eV": "The substrate's conduction edge less the Fermi level.", "hole_barrier_eV": "The Fermi level less the substrate's valence edge.", "work_of_separation_J_per_m2": "The energy to part the interface into two relaxed slabs, with the film still strained.", "shortest_distance_across_A": "The shortest distance between an atom of the substrate and one of the film.", "interface_dipole_eV": "How far joining raises the film's levels against the substrate's, from where a common vacuum level puts them.", "standard_errors": "Rough allowances for tied endings, a field in a slab, charge in r²SCAN's bands or a semimetal's gap on the k-mesh. They aren't statistical, and leave out the method's own error."}, "search": ["the learned potential PET-MAD, with D3's dispersion, relaxed 32 placings of 2 pairs of endings, and has a work of separation of 0.89 J/m² for this one", "ZnS ends, before relaxing and in one cell of its face, in ZnS, ZnS at 1.9 Å", "Sr₂Nb₅O₉ ends, before relaxing and in one cell of its face, in SrO, NbO₂ at 2.0 Å"], "other_endings": ["in the same DFT with Sr₂Nb₅O₉ ending in NbO₂, Nb₂O at 2.1 Å, which ranks 0.07 J/m² behind: electron barrier 0.84 eV, hole barrier 2.56 eV, dipole −1.32 eV and work of separation 0.55 J/m², with a bare work function of 2.91 eV for Sr₂Nb₅O₉ and Nb–Zn nearest across (its joined cell's furthest atom, of Zn, moved 0.57 Å)"], "bonding": "shortest distance across 1.96 Å (O–Zn, the film's atom first); contacts within 1.17 times their covalent radii and 0.7 Å of both atoms' shortest: O–Zn 2.0 per nm² at 1.96–1.99 Å, Sr–S 6.9 per nm² at 2.85–3.42 Å, Sr–Zn 2.9 per nm² at 3.41–3.68 Å", "structure": {"cell_A": [[-7.595, 5.37, 0.0], [-3.798, -10.741, 0.0], [0.0, 0.0, 43.2]], "symbols": "Zn S Zn S Zn S Zn S Zn S Zn S Zn S Zn S Zn S Zn S Zn S Zn S Zn S Zn S Zn S Zn S Zn S Zn S Zn S Zn S Zn S Zn S Zn S Zn S Zn S Zn S Zn S Zn S Zn S Zn S Zn S Zn S Zn S Zn S Zn S Zn S Zn S Zn S Zn S Zn S Zn S Zn S Zn S Zn S Zn S Zn S Zn S Zn S Zn S Zn S O O Nb Nb Nb O Nb O O Sr O Nb O O O Sr O O Nb Nb Nb O Nb O O Sr O Nb O O O Sr O O Nb Nb Nb O Nb O O Sr O Nb O O O Sr O O Nb Nb Nb O Nb O O Sr O Nb O O O Sr O O Nb Nb Nb O Nb O O Sr O Nb O O O Sr O O Nb Nb Nb O Nb O O Sr O Nb O O O Sr", "substrate_atoms": 100, "positions_from_the_learned_potential_A": [[-5.7, -2.3, 7.32], [-3.8, -1.25, 6.75], [-7.59, -5.37, 8.69], [-5.7, -4.03, 8.8], [-5.7, -2.67, 10.7], [-7.59, -1.32, 10.65], [-3.8, -0.0, 12.57], [-5.7, -4.03, 12.57], [-5.7, -2.69, 14.47], [-3.8, -1.34, 14.47], [-7.6, -5.37, 16.37], [-5.7, -4.03, 16.37], [-5.7, -2.69, 18.27], [-7.6, -1.34, 18.27], [-7.59, -5.31, 20.06], [-5.68, -3.98, 20.23], [-5.66, -2.58, 22.1], [-7.61, -1.3, 22.05], [-7.53, -5.02, 23.21], [-5.83, -3.82, 24.08], [-5.7, 3.07, 7.32], [-7.6, -6.62, 6.75], [-7.59, -0.0, 8.69], [-5.7, 1.34, 8.8], [-5.7, 2.7, 10.7], [-7.59, 4.05, 10.65], [-7.6, -5.37, 12.57], [-5.7, 1.34, 12.57], [-5.7, 2.69, 14.47], [-7.6, -6.71, 14.47], [-7.6, 0.0, 16.37], [-5.7, 1.34, 16.37], [-5.7, 2.69, 18.27], [-7.6, 4.03, 18.27], [-7.62, 0.02, 20.1], [-5.68, 1.29, 20.14], [-5.66, 2.65, 21.97], [-7.62, 3.9, 22.01], [-7.61, 0.4, 23.53], [-5.62, 1.41, 23.91], [-1.9, -2.3, 7.32], [-7.6, 4.12, 6.75], [-3.8, -5.37, 8.69], [-1.9, -4.03, 8.8], [-1.9, -2.67, 10.7], [-3.8, -1.32, 10.65], [-0.0, -0.0, 12.57], [-1.9, -4.03, 12.57], [-1.9, -2.69, 14.47], [-7.6, 4.03, 14.47], [-3.8, -5.37, 16.37], [-1.9, -4.03, 16.37], [-1.9, -2.69, 18.27], [-3.8, -1.34, 18.27], [-3.81, -5.38, 20.17], [-1.92, -4.02, 20.2], [-2.01, -2.78, 22.14], [-3.76, -1.27, 22.28], [-4.07, -5.32, 24.18], [-2.04, -4.09, 24.11], [-5.7, -7.67, 7.32], [-3.8, -6.62, 6.75], [-3.8, -0.0, 8.69], [-5.7, -9.4, 8.8], [-5.7, -8.05, 10.7], [-7.59, -6.69, 10.65], [-3.8, -5.37, 12.57], [-1.9, 1.34, 12.57], [-5.7, -8.06, 14.47], [-3.8, -6.71, 14.47], [-3.8, 0.0, 16.37], [-1.9, 1.34, 16.37], [-5.7, -8.06, 18.27], [-7.6, -6.71, 18.27], [-3.78, -0.06, 20.2], [-1.88, 1.3, 20.16], [-5.61, -8.06, 21.98], [-7.54, -6.79, 21.92], [-3.62, 0.16, 24.21], [-5.51, -9.3, 23.95], [-9.5, -2.3, 7.32], [-7.6, -1.25, 6.75], [-7.59, 5.37, 8.69], [-9.49, -4.03, 8.8], [-9.49, -2.67, 10.7], [-3.8, -6.69, 10.65], [-7.6, -0.0, 12.57], [-9.49, -4.03, 12.57], [-9.49, -2.69, 14.47], [-7.6, -1.34, 14.47], [0.0, 0.0, 16.37], [-9.49, -4.03, 16.37], [-9.49, -2.69, 18.27], [-3.8, -6.71, 18.27], [-7.59, 5.35, 20.11], [-9.52, -4.0, 20.21], [-9.53, -2.57, 22.06], [-3.84, -6.62, 22.21], [-3.68, -10.38, 23.25], [-9.39, -4.01, 23.93], [-8.54, -2.49, 36.42], [-9.49, -5.18, 36.45], [-10.43, -3.38, 36.32], [-8.53, -2.49, 34.38], [-9.48, -5.18, 34.36], [-7.58, -4.28, 34.23], [-10.43, -3.39, 32.31], [-8.53, -2.5, 32.18], [-9.48, -5.18, 32.17], [-7.56, -4.3, 30.44], [-10.6, -3.46, 30.28], [-10.45, -3.42, 28.34], [-8.57, -2.55, 28.41], [-9.5, -5.17, 28.37], [-10.51, -3.14, 26.47], [-7.74, -4.21, 26.52], [-6.64, 2.88, 36.42], [-7.59, 0.19, 36.45], [-8.53, 1.99, 36.32], [-6.64, 2.88, 34.38], [-7.58, 0.19, 34.36], [-5.69, 1.09, 34.23], [-8.53, 1.98, 32.31], [-6.64, 2.88, 32.18], [-7.59, 0.19, 32.17], [-5.67, 1.08, 30.41], [-8.64, 2.1, 30.27], [-8.53, 1.96, 28.33], [-6.54, 2.88, 28.54], [-7.6, 0.18, 28.55], [-8.07, 2.13, 26.51], [-5.78, 1.06, 26.69], [-4.74, -9.65, 36.42], [-1.89, -1.6, 36.45], [-2.83, 0.2, 36.32], [-4.74, -9.66, 34.38], [-1.88, -1.6, 34.36], [-7.58, 4.67, 34.23], [-2.84, 0.19, 32.31], [-4.74, -9.66, 32.18], [-1.89, -1.6, 32.17], [-7.57, 4.64, 30.42], [-2.85, 0.21, 30.14], [-2.88, 0.13, 28.19], [-4.79, -9.77, 28.1], [-1.96, -1.64, 28.19], [-3.32, -0.16, 26.16], [-7.39, 4.54, 26.54], [-6.64, -6.07, 36.42], [-3.79, 1.98, 36.45], [-8.53, -6.96, 36.32], [-6.64, -6.07, 34.38], [-3.78, 1.98, 34.36], [-5.69, -7.86, 34.23], [-8.53, -6.97, 32.31], [-6.64, -6.08, 32.18], [-3.79, 1.98, 32.17], [-5.67, -7.89, 30.43], [-8.31, -6.93, 30.23], [-8.47, -6.98, 28.26], [-6.57, -6.04, 28.12], [-3.74, 1.97, 28.12], [-8.74, -6.74, 26.39], [-5.45, -7.84, 26.51], [-2.84, -4.28, 36.42], [-3.79, -6.97, 36.45], [-4.73, -5.17, 36.32], [-2.84, -4.28, 34.38], [-3.78, -6.97, 34.36], [-9.48, -0.7, 34.23], [-4.73, -5.18, 32.31], [-2.84, -4.29, 32.18], [-3.79, -6.97, 32.17], [-9.45, -0.73, 30.4], [-4.79, -5.01, 30.14], [-4.71, -5.2, 28.22], [-2.79, -4.33, 28.17], [-3.85, -6.99, 28.51], [-4.33, -5.59, 26.17], [-9.45, -0.82, 26.53], [-4.74, -0.7, 36.42], [-5.69, -3.39, 36.45], [-6.63, -1.59, 36.32], [-4.74, -0.7, 34.38], [-5.68, -3.39, 34.36], [-3.79, -2.49, 34.23], [-6.63, -1.6, 32.31], [-4.74, -0.7, 32.18], [-5.69, -3.39, 32.17], [-3.78, -2.48, 30.43], [-6.6, -1.78, 30.24], [-6.63, -1.63, 28.29], [-4.8, -0.72, 28.38], [-5.63, -3.42, 27.94], [-6.98, -1.37, 26.43], [-3.72, -2.6, 26.38]], "relaxed_positions_A": [[-5.7, -2.3, 7.32], [-3.8, -1.25, 6.75], [-7.59, -5.37, 8.69], [-5.7, -4.03, 8.8], [-5.7, -2.67, 10.7], [-7.59, -1.32, 10.65], [-3.8, 0.0, 12.57], [-5.7, -4.03, 12.57], [-5.7, -2.69, 14.47], [-3.8, -1.34, 14.47], [-7.6, -5.37, 16.37], [-5.7, -4.03, 16.37], [-5.7, -2.69, 18.27], [-7.6, -1.34, 18.27], [-7.59, -5.3, 20.08], [-5.68, -3.97, 20.21], [-5.66, -2.58, 22.13], [-7.6, -1.29, 22.05], [-7.54, -5.07, 23.27], [-5.84, -3.83, 24.07], [-5.7, 3.07, 7.32], [-7.6, -6.62, 6.75], [-7.59, -0.0, 8.69], [-5.7, 1.34, 8.8], [-5.7, 2.7, 10.7], [-7.59, 4.05, 10.65], [-7.6, -5.37, 12.57], [-5.7, 1.34, 12.57], [-5.7, 2.69, 14.47], [-7.6, -6.71, 14.47], [-7.6, 0.0, 16.37], [-5.7, 1.34, 16.37], [-5.7, 2.69, 18.27], [-7.6, 4.03, 18.27], [-7.61, 0.03, 20.13], [-5.68, 1.31, 20.13], [-5.67, 2.65, 22.01], [-7.62, 3.91, 22.01], [-7.6, 0.35, 23.64], [-5.62, 1.39, 23.91], [-1.9, -2.3, 7.32], [-7.6, 4.12, 6.75], [-3.8, -5.37, 8.69], [-1.9, -4.03, 8.8], [-1.9, -2.67, 10.7], [-3.8, -1.32, 10.65], [0.0, 0.0, 12.57], [-1.9, -4.03, 12.57], [-1.9, -2.69, 14.47], [-7.6, 4.03, 14.47], [-3.8, -5.37, 16.37], [-1.9, -4.03, 16.37], [-1.9, -2.69, 18.27], [-3.8, -1.34, 18.27], [-3.81, -5.37, 20.21], [-1.92, -4.01, 20.18], [-2.02, -2.77, 22.15], [-3.76, -1.26, 22.27], [-4.07, -5.29, 24.24], [-2.04, -4.07, 24.08], [-5.7, -7.67, 7.32], [-3.8, -6.62, 6.75], [-3.8, -0.0, 8.69], [-5.7, -9.4, 8.8], [-5.7, -8.05, 10.7], [-7.59, -6.69, 10.65], [-3.8, -5.37, 12.57], [-1.9, 1.34, 12.57], [-5.7, -8.06, 14.47], [-3.8, -6.71, 14.47], [-3.8, 0.0, 16.37], [-1.9, 1.34, 16.37], [-5.7, -8.06, 18.27], [-7.6, -6.71, 18.27], [-3.78, -0.06, 20.24], [-1.88, 1.31, 20.14], [-5.6, -8.05, 21.99], [-7.55, -6.79, 21.89], [-3.6, 0.19, 24.25], [-5.52, -9.25, 23.94], [-9.5, -2.3, 7.32], [-7.6, -1.25, 6.75], [-7.59, 5.37, 8.69], [-9.49, -4.03, 8.8], [-9.49, -2.67, 10.7], [-3.8, -6.69, 10.65], [-7.6, 0.0, 12.57], [-9.49, -4.03, 12.57], [-9.49, -2.69, 14.47], [-7.6, -1.34, 14.47], [0.0, 0.0, 16.37], [-9.49, -4.03, 16.37], [-9.49, -2.69, 18.27], [-3.8, -6.71, 18.27], [-7.58, 5.35, 20.14], [-9.51, -3.99, 20.19], [-9.52, -2.57, 22.07], [-3.82, -6.61, 22.2], [-3.7, -10.4, 23.33], [-9.4, -4.01, 23.9], [-8.54, -2.49, 36.43], [-9.49, -5.18, 36.46], [-10.43, -3.38, 36.33], [-8.54, -2.49, 34.39], [-9.48, -5.18, 34.37], [-7.58, -4.28, 34.25], [-10.43, -3.39, 32.33], [-8.54, -2.5, 32.19], [-9.49, -5.18, 32.19], [-7.59, -4.3, 30.48], [-10.54, -3.45, 30.29], [-10.46, -3.44, 28.35], [-8.56, -2.55, 28.41], [-9.51, -5.18, 28.38], [-10.46, -3.14, 26.48], [-7.78, -4.25, 26.57], [-6.64, 2.88, 36.43], [-7.59, 0.19, 36.46], [-8.53, 1.99, 36.33], [-6.64, 2.88, 34.39], [-7.58, 0.19, 34.37], [-5.69, 1.09, 34.25], [-8.53, 1.98, 32.33], [-6.64, 2.88, 32.19], [-7.59, 0.19, 32.19], [-5.71, 1.08, 30.45], [-8.61, 2.1, 30.28], [-8.54, 1.94, 28.34], [-6.54, 2.86, 28.53], [-7.62, 0.16, 28.58], [-8.07, 2.04, 26.51], [-5.77, 1.04, 26.73], [-4.74, -9.65, 36.43], [-1.89, -1.6, 36.46], [-2.83, 0.2, 36.33], [-4.74, -9.66, 34.39], [-1.88, -1.6, 34.37], [-7.58, 4.67, 34.25], [-2.84, 0.19, 32.33], [-4.74, -9.66, 32.19], [-1.89, -1.6, 32.19], [-7.57, 4.64, 30.45], [-2.83, 0.2, 30.16], [-2.87, 0.13, 28.24], [-4.77, -9.76, 28.12], [-1.93, -1.64, 28.16], [-3.32, -0.14, 26.17], [-7.4, 4.47, 26.6], [-6.64, -6.07, 36.43], [-3.79, 1.98, 36.46], [-8.53, -6.96, 36.33], [-6.64, -6.07, 34.39], [-3.78, 1.98, 34.37], [-5.69, -7.86, 34.25], [-8.53, -6.97, 32.33], [-6.64, -6.08, 32.19], [-3.79, 1.98, 32.19], [-5.68, -7.87, 30.47], [-8.34, -6.94, 30.24], [-8.47, -6.99, 28.28], [-6.58, -6.06, 28.14], [-3.74, 1.97, 28.12], [-8.73, -6.75, 26.39], [-5.45, -7.85, 26.56], [-2.84, -4.28, 36.43], [-3.79, -6.97, 36.46], [-4.73, -5.17, 36.33], [-2.84, -4.28, 34.39], [-3.78, -6.97, 34.37], [-9.48, -0.7, 34.25], [-4.74, -5.18, 32.33], [-2.84, -4.29, 32.19], [-3.79, -6.97, 32.19], [-9.46, -0.74, 30.43], [-4.8, -5.03, 30.17], [-4.72, -5.21, 28.26], [-2.79, -4.32, 28.21], [-3.84, -7.0, 28.52], [-4.33, -5.57, 26.19], [-9.44, -0.81, 26.61], [-4.74, -0.7, 36.43], [-5.69, -3.39, 36.46], [-6.63, -1.59, 36.33], [-4.74, -0.7, 34.39], [-5.68, -3.39, 34.37], [-3.79, -2.49, 34.25], [-6.63, -1.6, 32.33], [-4.74, -0.7, 32.19], [-5.69, -3.39, 32.19], [-3.79, -2.48, 30.48], [-6.59, -1.77, 30.25], [-6.64, -1.64, 28.3], [-4.78, -0.75, 28.39], [-5.67, -3.42, 27.93], [-6.94, -1.31, 26.42], [-3.76, -2.56, 26.47]], "largest_force_eV_per_A": 0.055}, "notes_on_the_results": {"warnings": ["The Fermi level has reached r²SCAN's own conduction band, whose carriers hold it back, so the barriers are less sure. The edges are read just behind the relaxed atoms."]}, "run_times": ["structure search with the learned potential PET-MAD and D3 (196 atoms): 390 s on 16 vCPUs (Intel Xeon).", "r²SCAN+rVV10 potentials and edges of a bulk crystal in our DFT code (2 atoms): 4 s on 16 vCPUs (AMD EPYC).", "HSE06 band edges of a bulk crystal in our DFT code (2 atoms): 9 s on 16 vCPUs (Intel Xeon).", "r²SCAN+rVV10 relaxation of a slab in our DFT code, 2 runs (100 to 196 atoms): 55 to 425 s each on 16 vCPUs (AMD EPYC).", "r²SCAN+rVV10 single point of a slab in our DFT code (196 atoms): 229 s on 60 vCPUs (AMD EPYC).", "r²SCAN+rVV10 single point of a slab in our DFT code (100 atoms): 145 s on 16 vCPUs (AMD EPYC).", "r²SCAN+rVV10 relaxation of a slab in our DFT code, 4 runs (96 to 196 atoms): 245 to 4,250 s each on 16 vCPUs (AMD EPYC, Intel Xeon).", "r²SCAN+rVV10 single point of a slab in our DFT code, 2 runs (96 atoms): 411 to 416 s each on 16 vCPUs (AMD EPYC).", "r²SCAN+rVV10 single point of a slab in our DFT code (196 atoms): 1,416 s on 60 vCPUs (Intel Xeon)."]}